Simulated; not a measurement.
{"material": "F-43m AlSb(110) on Cmce LaOS(201)", "family": "junctions of semiconductors and insulators", "design": {"substrate": "LaOS", "film": "AlSb", "fit": 1}, "method": "One abrupt interface between two stoichiometric slabs in vacuum, at 0 K, with the film strained to the substrate. Indices are on the axes of each space group's standard setting. Each crystal was relaxed beforehand in r²SCAN+rVV10 in VASP. The learned potential PET-MAD ranked its faces and endings, and with D3 chose the arrangement, and but for magnetic metals and some other magnets set the film's thinning and inner displacements and each slab's far face, which DFT holds as they are. r²SCAN+rVV10 in our DFT code (PAW, 480 eV, dipole correction) relaxed up to 6 Å on each side of the interface, and the same atoms of each slab alone, for up to three pairs of endings. The values are those of the pair with the highest work of separation less the cost of its two cuts, which is the potential's less what the bare slabs gain in DFT. Band edges are those of the unstrained bulk crystals in HSE06, plus any spin–orbit shift from r²SCAN in VASP, lined up by the atoms' potentials in each slab's middle, and followed to the interface along any field there.", "check_against_measurements": {"summary": "The valence offsets were compared with published measurements on 103 pairs, whatever face was measured, and the conduction offsets on 40, many of them derived from measured gaps. They were 0.91 and 0.93 eV off (root mean square). Half of the valence offsets were within 0.38 eV, but 19 missed by over 1 eV, and the worst by 3.9 eV. Sorted afterwards, those with a face that is said to be made neutral by a partly filled plane, or with a warning of a field, did no better than predicting no change, and those with a gap of over 6 eV were about 1.2 eV off. The work and the dipole are unchecked. About a fifth of the library was added after this comparison: most of its magnets, ordered alloys and semimetals, every crystal of over 24 atoms, and those with Pr, Nd or a noble gas.", "properties": {"valence offset": {"bar": "missed, with a mean error in a change of 0.92 eV, against a bar of 0.35 and 1.76 for predicting no change", "least_change_taken_as_resolved": "0.95 eV"}, "conduction offset": {"bar": "missed, with a mean error in a change of 0.70 eV, against a bar of 0.35 and 1.42 for predicting no change", "least_change_taken_as_resolved": "0.95 eV"}}}, "known_limit": "Our DFT code often warns that a k-mesh, which is shifted off Γ, lacks the crystal's symmetry. For 107 bulk crystals with that warning, the HSE06 gaps were within 0.1 eV of VASP's. Its effect on the slabs is untested.", "warnings": ["Nothing tests how far the two crystals would react in time, or whether this interface could be grown. Other faces, endings or oxygen contents can give very different values."], "caution": "Some of these results are doubtful; see the notes after them.", "substrate": {"formula": "LaOS", "space_group": "Cmce", "lattice_lengths_A": [13.189, 5.927, 5.923], "face": "(201)", "cells_in_the_ending": 1, "outer_planes_before_relaxing": "O, LaS at 0.4 Å, LaS at 1.8 Å, O₂ at 2.2 Å (the cut goes through a plane of O₂, and leaves it partly filled, with O)", "on_the_relaxed_bare_face": "each element's outermost atom lies at a depth of 0.0 Å for S, 0.1 Å for O and 0.4 Å for La", "hse06_gap_eV": 2.51, "r2scan_rvv10_gap_without_spin_orbit_coupling_eV": 1.82, "spin_orbit_coupling_included": true, "bare_ionisation_energy_eV": 4.65, "bare_electron_affinity_eV": 2.14}, "film": {"formula": "AlSb", "space_group": "F-43m", "lattice_lengths_A": [6.165, 6.165, 6.165], "face": "(110)", "cells_in_the_ending": 1, "outer_planes_before_relaxing": "AlSb, AlSb at 2.2 Å", "on_the_relaxed_bare_face": "each element's outermost atom lies at a depth of 0.0 Å for Sb and 0.8 Å for Al", "note": "The lattice lengths are the unstrained crystal's, and the bare levels the strained film's.", "hse06_gap_eV": 1.55, "r2scan_rvv10_gap_without_spin_orbit_coupling_eV": 1.45, "spin_orbit_coupling_included": true, "bare_ionisation_energy_eV": 5.04, "bare_electron_affinity_eV": 3.48}, "fit": "4 cells of AlSb(110) on 2 of LaOS(201), with [001] along [010], in 105.1 Å² and 196 atoms; the film is strained by +1.7% and −3.9% in the plane and +1.3% along its normal", "values": {"valence_offset_eV": 1.18, "conduction_offset_eV": 0.22, "work_of_separation_J_per_m2": 1.03, "shortest_distance_across_A": 1.76, "interface_dipole_eV": 1.57, "alignment": "staggered (type II), with the lower conduction edge in LaOS and the higher valence edge in AlSb"}, "standard_errors": {}, "definitions": {"valence_offset_eV": "The film's valence edge less the substrate's.", "conduction_offset_eV": "The film's conduction edge less the substrate's.", "work_of_separation_J_per_m2": "The energy to part the interface into two relaxed slabs, with the film still strained.", "shortest_distance_across_A": "The shortest distance between an atom of the substrate and one of the film.", "interface_dipole_eV": "How far joining raises the film's levels against the substrate's, from where a common vacuum level puts them."}, "search": ["the learned potential PET-MAD, with D3's dispersion, relaxed 32 placings, and has a work of separation of 1.05 J/m² for this one", "LaOS ends, before relaxing and in one cell of its face, in O, LaS at 0.4 Å, LaS at 1.8 Å, O₂ at 2.2 Å (the cut goes through a plane of O₂, and leaves it partly filled, with O)", "AlSb ends, before relaxing and in one cell of its face, in AlSb, AlSb at 2.2 Å"], "other_endings": [], "bonding": "shortest distance across 1.76 Å (Al–O, the film's atom first); contacts within 1.17 times their covalent radii and 0.7 Å of both atoms' shortest: Al–O 1.9 per nm² at 1.76–1.77 Å, Al–S 1.9 per nm² at 2.33–2.43 Å, Sb–La 4.8 per nm² at 3.11–3.59 Å", "structure": {"cell_A": [[5.927, 0.0, 0.0], [0.0, 17.728, 0.0], [0.0, 0.0, 57.6]], "symbols": "O La S S La O O La S S La O O La S S La O O La S S La O O La S S La O O La S S La O O La S S La O O La S S La O O La S S La O O La S S La O O La S S La O O La S S La O O La S S La O O La S S La O O La S S La O O La S S La O O La S S La O O La S S La O Al Sb Al Sb Al Sb Al Sb Al Sb Al Sb Al Sb Al Sb Al Sb Al Sb Al Sb Al Sb Al Sb Al Sb Al Sb Al Sb Al Sb Al Sb Al Sb Al Sb Al Sb Al Sb Al Sb Al Sb Al Sb Al Sb Al Sb Al Sb Al Sb Al Sb Al Sb Al Sb Al Sb Al Sb Al Sb Al Sb Al Sb Al Sb Al Sb Al Sb Al Sb Al Sb Al Sb Al Sb", "substrate_atoms": 108, "positions_from_the_learned_potential_A": [[1.78, 4.88, 7.04], [0.29, 3.35, 7.44], [4.67, 0.84, 6.94], [3.1, 9.41, 8.47], [2.88, 5.38, 8.83], [1.63, 3.46, 9.33], [4.57, 3.62, 9.06], [3.19, 1.59, 9.49], [0.79, 7.49, 9.7], [5.17, 6.52, 10.78], [0.09, 3.4, 11.1], [1.58, 1.47, 11.33], [4.52, 1.61, 11.42], [2.97, 8.54, 11.69], [2.23, 5.52, 11.91], [3.7, 4.49, 13.02], [2.96, 1.43, 13.25], [4.41, 8.43, 13.57], [1.45, 8.43, 13.57], [5.93, 6.57, 13.88], [0.74, 3.5, 14.12], [5.19, 2.51, 15.22], [2.96, 8.31, 15.45], [4.48, 6.45, 15.77], [1.51, 6.45, 15.77], [2.96, 4.59, 16.09], [2.22, 1.52, 16.32], [3.7, 0.53, 17.42], [5.93, 6.34, 17.66], [4.41, 4.47, 17.97], [1.45, 4.47, 17.97], [5.93, 2.61, 18.29], [3.7, 8.41, 18.52], [2.22, 7.42, 19.63], [2.96, 4.36, 19.86], [4.48, 2.49, 20.18], [1.51, 2.49, 20.18], [2.96, 0.63, 20.49], [5.19, 6.43, 20.73], [0.77, 5.43, 21.81], [5.89, 2.39, 22.05], [4.31, 0.49, 22.43], [1.34, 0.47, 22.34], [3.05, 7.49, 22.64], [3.75, 4.47, 22.89], [2.23, 3.43, 23.91], [2.73, 0.48, 24.22], [1.76, 7.19, 24.66], [4.74, 7.28, 24.37], [0.23, 5.44, 24.82], [4.99, 2.46, 25.17], [0.65, 1.57, 26.18], [3.45, 7.25, 26.35], [5.43, 6.13, 26.93], [4.74, 13.74, 7.04], [3.26, 12.21, 7.44], [1.7, 9.71, 6.94], [0.14, 0.54, 8.47], [5.84, 14.24, 8.83], [4.6, 12.33, 9.33], [1.6, 12.49, 9.06], [0.23, 10.46, 9.49], [3.75, 16.35, 9.7], [2.21, 15.38, 10.78], [3.06, 12.27, 11.1], [4.54, 10.33, 11.33], [1.56, 10.48, 11.42], [0.01, 17.4, 11.69], [5.19, 14.38, 11.91], [0.74, 13.36, 13.02], [5.93, 10.29, 13.25], [1.45, 17.29, 13.57], [4.41, 17.29, 13.57], [2.96, 15.43, 13.88], [3.7, 12.37, 14.12], [2.22, 11.38, 15.22], [5.93, 17.18, 15.45], [1.51, 15.31, 15.77], [4.48, 15.31, 15.77], [5.93, 13.45, 16.09], [5.19, 10.39, 16.32], [0.74, 9.4, 17.42], [2.96, 15.2, 17.66], [1.45, 13.34, 17.97], [4.41, 13.34, 17.97], [2.96, 11.47, 18.29], [0.74, 17.27, 18.52], [5.19, 16.28, 19.63], [5.93, 13.22, 19.86], [1.51, 11.36, 20.18], [4.48, 11.36, 20.18], [5.93, 9.49, 20.49], [2.22, 15.29, 20.73], [3.64, 14.27, 21.93], [3.04, 11.26, 22.06], [1.55, 9.39, 22.43], [4.5, 9.37, 22.34], [5.73, 16.34, 22.64], [0.76, 13.26, 23.02], [5.19, 12.26, 24.15], [0.08, 9.26, 24.22], [4.05, 16.21, 24.69], [1.15, 16.39, 24.57], [2.38, 14.52, 25.09], [3.46, 10.18, 25.57], [5.02, 9.73, 26.91], [5.46, 16.7, 26.41], [0.58, 14.81, 26.76], [1.18, 1.87, 49.86], [2.4, 4.08, 50.66], [3.63, 4.09, 48.29], [5.13, 1.87, 48.14], [0.72, 1.86, 45.95], [2.21, 4.08, 46.0], [3.66, 4.07, 43.77], [5.14, 1.86, 43.77], [0.7, 1.86, 41.56], [2.18, 4.07, 41.56], [3.66, 4.07, 39.35], [5.14, 1.86, 39.35], [0.7, 1.86, 37.15], [2.18, 4.07, 37.15], [3.66, 4.07, 34.94], [5.14, 1.86, 34.94], [0.68, 1.84, 32.68], [2.17, 4.04, 32.73], [3.58, 4.11, 30.46], [5.2, 1.92, 30.4], [1.14, 2.0, 28.42], [2.38, 4.3, 28.12], [1.18, 6.3, 49.86], [2.4, 8.52, 50.66], [3.63, 8.52, 48.29], [5.13, 6.3, 48.14], [0.72, 6.3, 45.95], [2.21, 8.51, 46.0], [3.66, 8.5, 43.77], [5.14, 6.29, 43.77], [0.7, 6.29, 41.56], [2.18, 8.5, 41.56], [3.66, 8.5, 39.35], [5.14, 6.29, 39.35], [0.7, 6.29, 37.15], [2.18, 8.5, 37.15], [3.66, 8.5, 34.94], [5.14, 6.29, 34.94], [0.68, 6.27, 32.73], [2.13, 8.5, 32.83], [3.52, 8.54, 30.59], [5.0, 6.32, 30.64], [0.45, 6.15, 28.41], [1.75, 8.51, 28.66], [1.18, 10.73, 49.86], [2.4, 12.95, 50.66], [3.63, 12.95, 48.29], [5.13, 10.73, 48.14], [0.72, 10.73, 45.95], [2.21, 12.94, 46.0], [3.66, 12.94, 43.77], [5.14, 10.72, 43.77], [0.7, 10.72, 41.56], [2.18, 12.94, 41.56], [3.66, 12.94, 39.35], [5.14, 10.72, 39.35], [0.7, 10.72, 37.15], [2.18, 12.94, 37.15], [3.66, 12.94, 34.94], [5.14, 10.72, 34.94], [0.72, 10.74, 32.78], [2.15, 12.99, 32.75], [3.62, 12.95, 30.54], [5.03, 10.74, 30.72], [0.55, 10.81, 28.54], [2.54, 12.61, 28.15], [1.18, 15.16, 49.86], [2.4, 17.38, 50.66], [3.63, 17.38, 48.29], [5.13, 15.17, 48.14], [0.72, 15.16, 45.95], [2.21, 17.38, 46.0], [3.66, 17.37, 43.77], [5.14, 15.15, 43.77], [0.7, 15.15, 41.56], [2.18, 17.37, 41.56], [3.66, 17.37, 39.35], [5.14, 15.15, 39.35], [0.7, 15.15, 37.15], [2.18, 17.37, 37.15], [3.66, 17.37, 34.94], [5.14, 15.15, 34.94], [0.68, 15.19, 32.69], [2.23, 17.38, 32.67], [3.79, 17.38, 30.46], [5.23, 15.11, 30.4], [1.16, 14.79, 28.43], [2.47, 17.32, 28.17]], "relaxed_positions_A": [[1.78, 4.88, 7.04], [0.29, 3.35, 7.44], [4.67, 0.84, 6.94], [3.1, 9.41, 8.47], [2.88, 5.38, 8.83], [1.63, 3.46, 9.33], [4.57, 3.62, 9.06], [3.19, 1.59, 9.49], [0.79, 7.49, 9.7], [5.17, 6.52, 10.78], [0.09, 3.4, 11.1], [1.58, 1.47, 11.33], [4.52, 1.61, 11.42], [2.97, 8.54, 11.69], [2.23, 5.52, 11.91], [3.7, 4.49, 13.02], [2.96, 1.43, 13.25], [4.41, 8.43, 13.57], [1.45, 8.43, 13.57], [5.93, 6.57, 13.88], [0.74, 3.5, 14.12], [5.19, 2.51, 15.22], [2.96, 8.31, 15.45], [4.48, 6.45, 15.77], [1.51, 6.45, 15.77], [2.96, 4.59, 16.09], [2.22, 1.52, 16.32], [3.7, 0.53, 17.42], [5.93, 6.34, 17.66], [4.41, 4.47, 17.97], [1.45, 4.47, 17.97], [5.93, 2.61, 18.29], [3.7, 8.41, 18.52], [2.22, 7.42, 19.63], [2.96, 4.36, 19.86], [4.48, 2.49, 20.18], [1.51, 2.49, 20.18], [2.96, 0.63, 20.49], [5.19, 6.43, 20.73], [0.75, 5.44, 21.81], [5.89, 2.38, 22.06], [4.31, 0.49, 22.42], [1.34, 0.46, 22.35], [3.04, 7.49, 22.68], [3.73, 4.45, 22.89], [2.22, 3.43, 23.92], [2.74, 0.46, 24.23], [1.75, 7.18, 24.68], [4.72, 7.28, 24.37], [0.19, 5.45, 24.86], [5.04, 2.46, 25.15], [0.67, 1.53, 26.22], [3.44, 7.29, 26.39], [5.44, 6.18, 26.95], [4.74, 13.74, 7.04], [3.26, 12.21, 7.44], [1.7, 9.71, 6.94], [0.14, 0.54, 8.47], [5.84, 14.24, 8.83], [4.6, 12.33, 9.33], [1.6, 12.49, 9.06], [0.23, 10.46, 9.49], [3.75, 16.35, 9.7], [2.21, 15.38, 10.78], [3.06, 12.27, 11.1], [4.54, 10.33, 11.33], [1.56, 10.48, 11.42], [0.01, 17.4, 11.69], [5.19, 14.38, 11.91], [0.74, 13.36, 13.02], [5.93, 10.29, 13.25], [1.45, 17.29, 13.57], [4.41, 17.29, 13.57], [2.96, 15.43, 13.88], [3.7, 12.37, 14.12], [2.22, 11.38, 15.22], [5.93, 17.18, 15.45], [1.51, 15.31, 15.77], [4.48, 15.31, 15.77], [5.93, 13.45, 16.09], [5.19, 10.39, 16.32], [0.74, 9.4, 17.42], [2.96, 15.2, 17.66], [1.45, 13.34, 17.97], [4.41, 13.34, 17.97], [2.96, 11.47, 18.29], [0.74, 17.27, 18.52], [5.19, 16.28, 19.63], [5.93, 13.22, 19.86], [1.51, 11.36, 20.18], [4.48, 11.36, 20.18], [5.93, 9.49, 20.49], [2.22, 15.29, 20.73], [3.63, 14.27, 21.91], [3.04, 11.24, 22.08], [1.54, 9.4, 22.42], [4.49, 9.37, 22.33], [5.74, 16.34, 22.68], [0.75, 13.27, 23.04], [5.15, 12.26, 24.15], [0.07, 9.25, 24.24], [4.07, 16.21, 24.7], [1.16, 16.38, 24.6], [2.38, 14.52, 25.14], [3.45, 10.21, 25.57], [5.06, 9.77, 26.93], [5.46, 16.68, 26.46], [0.58, 14.79, 26.79], [1.18, 1.91, 49.89], [2.39, 4.13, 50.68], [3.63, 4.13, 48.32], [5.12, 1.91, 48.16], [0.72, 1.91, 45.98], [2.2, 4.12, 46.03], [3.66, 4.12, 43.8], [5.14, 1.9, 43.8], [0.7, 1.9, 41.59], [2.17, 4.12, 41.59], [3.66, 4.12, 39.38], [5.14, 1.9, 39.38], [0.7, 1.9, 37.17], [2.17, 4.12, 37.17], [3.66, 4.12, 34.96], [5.14, 1.9, 34.96], [0.68, 1.88, 32.73], [2.16, 4.08, 32.75], [3.58, 4.14, 30.49], [5.21, 1.95, 30.43], [1.13, 2.02, 28.44], [2.37, 4.33, 28.12], [1.18, 6.34, 49.89], [2.39, 8.56, 50.68], [3.63, 8.56, 48.32], [5.12, 6.34, 48.16], [0.72, 6.34, 45.98], [2.2, 8.55, 46.03], [3.66, 8.55, 43.8], [5.14, 6.33, 43.8], [0.7, 6.33, 41.59], [2.17, 8.55, 41.59], [3.66, 8.55, 39.38], [5.14, 6.33, 39.38], [0.7, 6.33, 37.17], [2.17, 8.55, 37.17], [3.66, 8.55, 34.96], [5.14, 6.33, 34.96], [0.68, 6.32, 32.76], [2.15, 8.53, 32.83], [3.54, 8.59, 30.6], [5.0, 6.34, 30.65], [0.46, 6.21, 28.43], [1.74, 8.57, 28.66], [1.18, 10.78, 49.89], [2.39, 12.99, 50.68], [3.63, 12.99, 48.32], [5.12, 10.78, 48.16], [0.72, 10.77, 45.98], [2.2, 12.99, 46.03], [3.66, 12.98, 43.8], [5.14, 10.76, 43.8], [0.7, 10.76, 41.59], [2.17, 12.98, 41.59], [3.66, 12.98, 39.38], [5.14, 10.76, 39.38], [0.7, 10.76, 37.17], [2.17, 12.98, 37.17], [3.66, 12.98, 34.96], [5.14, 10.76, 34.96], [0.73, 10.76, 32.81], [2.15, 13.01, 32.78], [3.65, 12.98, 30.59], [5.07, 10.79, 30.72], [0.57, 10.91, 28.52], [2.61, 12.66, 28.17], [1.18, 15.21, 49.89], [2.39, 17.42, 50.68], [3.63, 17.43, 48.32], [5.12, 15.21, 48.16], [0.72, 15.2, 45.98], [2.2, 17.42, 46.03], [3.66, 17.41, 43.8], [5.14, 15.19, 43.8], [0.7, 15.2, 41.59], [2.17, 17.41, 41.59], [3.66, 17.41, 39.38], [5.14, 15.19, 39.38], [0.7, 15.2, 37.17], [2.17, 17.41, 37.17], [3.66, 17.41, 34.96], [5.14, 15.19, 34.96], [0.7, 15.22, 32.74], [2.24, 17.42, 32.69], [3.81, 17.4, 30.49], [5.26, 15.14, 30.43], [1.19, 14.82, 28.46], [2.48, 17.34, 28.19]], "largest_force_eV_per_A": 0.076}, "notes_on_the_results": {"warnings": ["LaOS's bare levels, and so the dipole, are those of its partly filled plane, and may be far from a real surface's. So may the line-up, where the crystals hardly bond.", "The joined cell has rearranged, moving an atom of S in LaOS by 1.7 Å, and another search could end elsewhere.", "Alone, the slab of LaOS has rearranged, moving an atom of S by 1.2 Å. Its bare levels are that slab's, and the work is measured against it."]}, "run_times": ["structure search with the learned potential PET-MAD and D3 (196 atoms): 289 s on 16 vCPUs (Intel Xeon).", "r²SCAN+rVV10 potentials and edges of a bulk crystal in our DFT code, 2 runs (2 to 12 atoms): 8 s each on 16 vCPUs (AMD EPYC).", "HSE06 band edges of a bulk crystal in our DFT code, 2 runs (2 to 12 atoms): 12 to 15 s each on 16 vCPUs (AMD EPYC).", "r²SCAN+rVV10 relaxation of a slab in our DFT code, 3 runs (88 to 196 atoms): 146 to 1,785 s each on 16 vCPUs (AMD EPYC, Intel Xeon).", "r²SCAN+rVV10 single point of a slab in our DFT code, 3 runs (88 to 196 atoms): 67 to 369 s each on 16 vCPUs (AMD EPYC, Intel Xeon)."]}